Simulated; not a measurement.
{"material": "SrCu5", "structure_type": "space group P6/mmm", "space_group": "P6/mmm (191)", "method": "Plane-wave PAW DFT, on a perfect, fully ordered crystal. r²SCAN, PBEsol and RPBE each relaxed it at 0 K within its space group, and searched its primitive cell for a lower electronic or magnetic state. Each keeps its own lattice. The main method is r²SCAN, whose lattice and moments any further method takes, with no such search. Spin–orbit coupling is left out unless it's named. The values are thermal means at 295 K over the interpolated bands' Fermi surface, of both spins. ρλ is the resistivity times the mean free path if every state has the same path, and at equal specularity and reflection a lower one usually means that walls and grain boundaries cost less. Its mean is that of the mean conductivity. The ballistic conductance is per area of the named plane. Sheets are counted in the double-zone scheme where the space group sticks bands together. These values have no lab check of their own.", "conventional_cell_by_method": {"r²SCAN": {"a_A": 5.2156, "c_A": 3.9839}, "PBEsol": {"a_A": 5.1629, "c_A": 3.9748}, "RPBE": {"a_A": 5.3555, "c_A": 4.0972}}, "primitive_cell_in_r²SCAN": {"vectors_A": [[5.2156, 0.0, 0.0], [-2.6078, 4.5169, 0.0], [0.0, 0.0, 3.9839]], "fractional_sites": [["Sr", 0.0, 0.0, 0.0], ["Cu", 0.3333, 0.6667, 0.0], ["Cu", 0.6667, 0.3333, 0.0], ["Cu", 0.5, 0.0, 0.5], ["Cu", 0.0, 0.5, 0.5], ["Cu", 0.5, 0.5, 0.5]]}, "by_method": {"r²SCAN": {"rho_lambda_1e-16_ohm_m2": {"along a": 14.3, "along c": 7.19, "mean": 10.7}, "ballistic_conductance_1e15_S_m2": {"(0001)": 0.851, "(10-10)": 0.56, "(11-20)": 0.584, "(10-11)": 0.793, "mean over all planes": 0.698}, "area_of_both_spins_per_A2": 28.5, "mean_speed_1e5_m_s": 7.58, "states_per_eV_and_atom": 0.463}, "PBEsol": {"rho_lambda_1e-16_ohm_m2": {"along a": 12.7, "along c": 7.24, "mean": 10.2}, "ballistic_conductance_1e15_S_m2": {"(0001)": 0.851, "(10-10)": 0.608, "(11-20)": 0.636, "(10-11)": 0.824, "mean over all planes": 0.737}, "area_of_both_spins_per_A2": 30.1, "mean_speed_1e5_m_s": 6.93, "states_per_eV_and_atom": 0.535}, "RPBE": {"rho_lambda_1e-16_ohm_m2": {"along a": 15.3, "along c": 7.5, "mean": 11.4}, "ballistic_conductance_1e15_S_m2": {"(0001)": 0.822, "(10-10)": 0.53, "(11-20)": 0.551, "(10-11)": 0.75, "mean over all planes": 0.66}, "area_of_both_spins_per_A2": 26.9, "mean_speed_1e5_m_s": 7.5, "states_per_eV_and_atom": 0.446}, "r²SCAN with spin–orbit coupling": {"rho_lambda_1e-16_ohm_m2": {"along a": 14.3, "along c": 7.23, "mean": 10.8}, "ballistic_conductance_1e15_S_m2": {"(0001)": 0.847, "(10-10)": 0.557, "(11-20)": 0.582, "(10-11)": 0.789, "mean over all planes": 0.695}, "area_of_both_spins_per_A2": 28.3, "mean_speed_1e5_m_s": 7.53, "states_per_eV_and_atom": 0.465}, "LAK": {"rho_lambda_1e-16_ohm_m2": {"along a": 13.7, "along c": 7.24, "mean": 10.6}, "ballistic_conductance_1e15_S_m2": {"(0001)": 0.846, "(10-10)": 0.575, "(11-20)": 0.6, "(10-11)": 0.803, "mean over all planes": 0.711}, "area_of_both_spins_per_A2": 29.0, "mean_speed_1e5_m_s": 7.39, "states_per_eV_and_atom": 0.495}, "TASK": {"rho_lambda_1e-16_ohm_m2": {"along a": 15.6, "along c": 7.02, "mean": 11.1}, "ballistic_conductance_1e15_S_m2": {"(0001)": 0.864, "(10-10)": 0.526, "(11-20)": 0.548, "(10-11)": 0.779, "mean over all planes": 0.676}, "area_of_both_spins_per_A2": 27.6, "mean_speed_1e5_m_s": 8.19, "states_per_eV_and_atom": 0.404}, "HSE06": {"rho_lambda_1e-16_ohm_m2": {"along a": 14.6, "along c": 7.08, "mean": 10.8}, "ballistic_conductance_1e15_S_m2": {"(0001)": 0.872, "(10-10)": 0.557, "(11-20)": 0.58, "(10-11)": 0.793, "mean over all planes": 0.697}, "area_of_both_spins_per_A2": 28.4, "mean_speed_1e5_m_s": 9.46, "states_per_eV_and_atom": 0.353}}, "mean_rho_lambda": {"range_across_methods_as_percent_of_their_mean": 11.0, "over_copper's_in_the_same_functional": {"r²SCAN": 1.63, "PBEsol": 1.56, "RPBE": 1.64, "r²SCAN with spin–orbit coupling": 1.64, "LAK": 1.6, "TASK": 1.69, "HSE06": 1.63}}, "sheets_in_r²SCAN_at_0_K_with_at_least_1_percent_of_the_area": [{"copies": 1, "form": "open", "percent_of_the_area": 77.0, "mean_speed_1e5_m_s": 7.69}, {"copies": 1, "form": "closed, around holes", "percent_of_the_area": 6.2, "mean_speed_1e5_m_s": 5.8}, {"copies": 4, "form": "closed, around electrons", "percent_of_the_area": 17.0, "mean_speed_1e5_m_s": 7.5}], "percent_of_the_projected_states_within_0.1_eV_of_the_Fermi_level_in_r²SCAN": {"Sr s": 6, "Sr p": 1, "Sr d": 10, "Cu s": 36, "Cu p": 23, "Cu d": 24}, "run_times": ["r²SCAN relaxation of the crystal, with a search for lower electronic states, in the DFT code (6 atoms): 101 s on 32 vCPUs (Intel Xeon).", "PBEsol relaxation of the crystal, with a search for lower electronic states, in the DFT code (6 atoms): 25 s on 32 vCPUs (AMD EPYC).", "RPBE relaxation of the crystal, with a search for lower electronic states, in the DFT code (6 atoms): 66 s on 32 vCPUs (AMD EPYC 9755).", "r²SCAN Fermi surface, in the DFT code (6 atoms): 20 s on 16 vCPUs (Intel Xeon).", "PBEsol Fermi surface, in the DFT code (6 atoms): 7 s on 16 vCPUs (AMD EPYC 9R45).", "RPBE Fermi surface, in the DFT code (6 atoms): 16 s on 16 vCPUs (Intel Xeon).", "r²SCAN with spin–orbit coupling Fermi surface, in the DFT code (6 atoms): 37 s on 16 vCPUs (Intel Xeon 6975P-C).", "LAK Fermi surface, in the DFT code (6 atoms): 26 s on 16 vCPUs (Intel Xeon).", "TASK Fermi surface, in the DFT code (6 atoms): 20 s on 16 vCPUs (Intel Xeon).", "HSE06 Fermi surface, in the DFT code (6 atoms): 99 s on 16 vCPUs (Intel Xeon)."]}